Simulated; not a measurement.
{"formula": "Au8Zn", "space_group": "I4/mmm", "property": "Bader charges", "method": {"name": "r²SCAN, with Bader's analysis of the density", "program": "our DFT code", "known_error": "In our tests on over 100 crystals, our DFT code's and VASP's mean charges of an element differed by 0.01 e in the median, and by about 0.3 e at most, in perchlorates, where our DFT code's match a calculation with all the electrons."}, "notes": ["Sites are numbered by element in the order of the structure's list, and are given only where an element's atoms differ by 0.05 e or more.", "A Bader charge is not an oxidation state: in a salt it's usually smaller, and in an alloy it also counts how the atoms share the space.", "Our own script averages the atoms' charges, and gives any maximum of the density on a bond between two like atoms of a non-metal or metalloid to those atoms.", "Electrons between the atoms, as in an electride, count as an atom's unless the density has a maximum there.", "The values leave out spin–orbit coupling."], "structure": {"cell": {"a": 8.802, "c": 3.988}, "sites": [["Au", "8h", 0.3384, 0.3384, 0], ["Au", "8i", 0.3302, 0, 0], ["Zn", "2a", 0, 0, 0]], "relaxed_in": "r²SCAN", "starting_structure": "a guess, made by putting other elements into a known structure and scaling its cell"}, "values": {"mean_charges_e": {"Au": -0.09, "Zn": 0.73}, "charges_of_unlike_sites_e": {"Au1": -0.12, "Au2": -0.07}, "mean_basin_volumes_Å3": {"Au": 17.9, "Zn": 11.4}}, "ground_state": {"method": "r²SCAN", "program": "our DFT code", "energy_above_hull_meV_per_atom": 8, "magnetic_order": "none"}, "run_times": {"this_property": ["Our DFT code, r²SCAN single point with Bader charges (9 atoms, 648 k-points): 31 s on 4 vCPUs (Intel Xeon)."]}}